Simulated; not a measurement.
{"formula": "FrGeCl3", "space_group": "R3m", "property": "effective masses", "method": {"name": "r²SCAN+rVV10 without spin–orbit coupling or phonons, as the bare bands' conductivity masses, averaged over each edge's carriers at 300 K", "program": "The DFT code and BoltzTraP2 26.3.1", "known_error": "In our tests against HSE06 with spin–orbit coupling, r²SCAN's mean masses were 8% off for the electrons of 12 semiconductors and 13% off for the holes of nine, which were mostly too light."}, "notes": ["A carrier's mass is the harmonic mean over directions.", "The distance to the next band is the least at one k-point, among the states within 0.1 eV of the edge.", "Spin–orbit coupling on its heavy atoms can change the masses markedly.", "Coordinates of k are in the reciprocal axes of the conventional cell.", "The remaining notes are on the crystal's structure and ground state.", "Nearly all the compounds of Fr from which the hull is built are copies of like elements' compounds, so a missing competing phase is likelier than usual.", "The gap of a halide in r²SCAN+rVV10 is typically 25 to 35% too narrow, by our tests."], "structure": {"cell": {"a": 7.637, "c": 9.343}, "sites": [["Fr", "3a", 0, 0, 0], ["Ge", "3a", 0, 0, 0.4862], ["Cl", "9b", 0.1518, 0.8482, 0.3499]], "relaxed_in": "r²SCAN+rVV10", "starting_structure": "a guess, made by putting other elements into another crystal's structure, with its cell estimated from like compounds, by learned potentials and a fit to DFT's volumes"}, "values": {"electron_mass_mₑ": 0.58, "electron_density_of_states_mass_mₑ": 1.1, "effective_density_of_conduction_states_at_300_K_per_cm3": 3.1e+19, "conduction_bottom_at": "zone-boundary point k = (0, 1, 0.5)", "distance_to_the_next_conduction_band_eV": 0.0, "hole_mass_mₑ": 0.28, "hole_masses_by_direction_mₑ": {"in the ab plane": 0.29, "along c": 0.27}, "hole_density_of_states_mass_mₑ": 0.27, "effective_density_of_valence_states_at_300_K_per_cm3": 3.5e+18, "valence_top_at": "zone-boundary point k = (0, 1, 0.5)", "distance_to_the_next_valence_band_eV": 2.45}, "ground_state": {"method": "r²SCAN+rVV10", "program": "dft", "energy_above_hull_meV_per_atom": 0, "magnetic_order": "none"}, "notes_on_the_results": {"notes": ["Two bands meet at the conduction bottom, to within 5 meV."]}, "run_times": {"this_property": ["r²SCAN+rVV10 single point with band energies (5 atoms, 54 k-points, bands at 58 k-points): 17 s on 4 vCPUs (AMD EPYC).", "r²SCAN+rVV10 single point with band energies, 5 runs (5 atoms, 54 k-points): from 11 s (bands at 208 k-points) to 21 s (bands at 257 k-points) on 16 vCPUs, summing to 71 s.", "BoltzTraP2, band interpolation and Boltzmann transport (5 atoms, 4 bands, 755 irreducible k-points): 30 s on 4 vCPUs (Intel Xeon).", "Together these used 22 vCPU-minutes."]}}